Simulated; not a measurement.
{"series": "Adsorption of GaMe3 on H-ended (100) faces", "what_changes": "the semiconductor", "about": "These values are gathered from the members' own records, and the series may have further members that aren't given here. A pair of members is compared in the methods that have both. The methods disagree on it if two put it in opposite orders, each by more than any stated margin, and it's otherwise too close to tell if one is within that margin. Signs are counted likewise. A percentage is null where the mean size is within the margin. Agreement between methods doesn't show that they're right.", "quantities": [{"quantity": "adsorption energy, in eV", "methods_and_checks": ["Plane-wave PAW DFT, with one adsorbate in a periodic slab's cell. A learned potential proposed the poses, r²SCAN+rVV10 relaxed the best, and the other functionals took its lowest structure, which they relaxed again on metals and left as it was elsewhere, so another form may be lower in them. Each value is for the lowest structure found in which the adsorbate stays whole, counted from the clean slab and the free adsorbate, and is negative for binding. A member that reacted in every start, or in effect in its lowest structure, is missing. Reactions weren't searched for and no barrier was calculated, so a member with no remark on a lower product may be only metastable too. Members can also differ in their cell, as each one's coverage shows, and unlike surfaces in their slab's thickness and in how fully they're ended."], "members": [{"member": "diamond(100)-(2×1), with one H on each dimer atom", "note": "1.0 per nm²; no bond to the surface; its class is unchecked against measurements", "r²SCAN+rVV10": -0.45, "rev-vdW-DF2": -0.37, "RPBE-D3": -0.42, "HSE06-D3": -0.48, "ωB97M-V": -0.52}, {"member": "Si(100)-(2×1), with one H on each dimer atom", "note": "0.8 per nm²; Ga partly bonded to the surface's H at 2.09 Å; the search also met a lower product of a reaction, at -0.64 eV in r²SCAN+rVV10; its class is unchecked against measurements", "r²SCAN+rVV10": -0.47, "rev-vdW-DF2": -0.43, "RPBE-D3": -0.39, "HSE06-D3": -0.58, "ωB97M-V": -0.52}, {"member": "Si₀.₅Ge₀.₅(100)-(2×1), with one H on each dimer atom", "note": "0.8 per nm²; Ga partly bonded to the surface's H at 2.05 Å; the search also met a lower product of a reaction, at -0.83 eV in r²SCAN+rVV10; its class is unchecked against measurements", "r²SCAN+rVV10": -0.5, "rev-vdW-DF2": -0.45, "RPBE-D3": -0.42, "HSE06-D3": -0.61, "ωB97M-V": -0.54}, {"member": "Ge(100)-(2×1), with one H on each dimer atom", "note": "0.8 per nm²; Ga partly bonded to the surface's H at 2.05 Å; the search also met a lower product of a reaction, at -0.57 eV in r²SCAN+rVV10; its class is unchecked against measurements", "r²SCAN+rVV10": -0.52, "rev-vdW-DF2": -0.45, "RPBE-D3": -0.43, "HSE06-D3": -0.64, "ωB97M-V": -0.56}, {"member": "GaAs(100)-(2×2), ending in As dimers with one H each", "note": "0.8 per nm²; Ga bonded to the surface's As at 2.71 Å; its class is unchecked against measurements", "r²SCAN+rVV10": -0.79, "rev-vdW-DF2": -0.65, "RPBE-D3": -0.7, "HSE06-D3": -0.97, "ωB97M-V": -0.82}, {"member": "InP(100)-(2×2), ending in P dimers with one H each", "note": "0.7 per nm²; Ga bonded to the surface's P at 2.53 Å; the search also met a lower product of a reaction, at -2.04 eV in r²SCAN+rVV10; its class is unchecked against measurements", "r²SCAN+rVV10": -0.96, "rev-vdW-DF2": -0.82, "RPBE-D3": -0.83, "HSE06-D3": -1.1, "ωB97M-V": -0.96}], "agreement": {"margin": 0.05, "all methods": {"on_each_member's_sign": {"agree": 6, "disagree": 0}, "on_each_pair's_order": {"agree": 9, "disagree": 0, "too_close_to_tell": 6}}, "rev-vdW-DF2 against r²SCAN+rVV10": {"on_each_member's_sign": {"agree": 6, "disagree": 0}, "on_each_pair's_order": {"agree": 10, "disagree": 0, "too_close_to_tell": 5}, "mean_difference": 0.0867, "mean_absolute_difference_as_percent_of_the_mean_size": 14.1, "mean_absolute_difference_in_changes_between_members_as_percent_of_their_mean_size": 22.1}, "RPBE-D3 against r²SCAN+rVV10": {"on_each_member's_sign": {"agree": 6, "disagree": 0}, "on_each_pair's_order": {"agree": 9, "disagree": 0, "too_close_to_tell": 6}, "mean_difference": 0.0833, "mean_absolute_difference_as_percent_of_the_mean_size": 13.6, "mean_absolute_difference_in_changes_between_members_as_percent_of_their_mean_size": 15.3}, "HSE06-D3 against r²SCAN+rVV10": {"on_each_member's_sign": {"agree": 6, "disagree": 0}, "on_each_pair's_order": {"agree": 10, "disagree": 0, "too_close_to_tell": 5}, "mean_difference": -0.115, "mean_absolute_difference_as_percent_of_the_mean_size": 18.7, "mean_absolute_difference_in_changes_between_members_as_percent_of_their_mean_size": 24.1}, "ωB97M-V against r²SCAN+rVV10": {"on_each_member's_sign": {"agree": 6, "disagree": 0}, "on_each_pair's_order": {"agree": 9, "disagree": 0, "too_close_to_tell": 6}, "mean_difference": -0.0383, "mean_absolute_difference_as_percent_of_the_mean_size": 6.2, "mean_absolute_difference_in_changes_between_members_as_percent_of_their_mean_size": 11.6}}}]}